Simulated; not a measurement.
{"title": "Diffusion of S through β-Ta, as an interstitial", "series": ["Light impurities in β-Ta, between the sites", "S in elemental metals, between the sites"], "method": "Plane-wave PAW DFT in VASP 6.6.1, in a neutral periodic cell of the ideal crystal, of fixed size, with no spin–orbit coupling. The supercells have no spin, though PBEsol tested the guest's main structures for a moment. The learned potentials PET-OMat-S 1.0 and PET-MAD-S 1.6 proposed structures and shaped the optimiser's steps, and give none of the values. r²SCAN relaxed them with quicker settings: a coarse 2×2×2 k-mesh, a smearing of 0.2 eV, a cutoff of 400 eV, and softer PAW datasets, some with fewer semicore shells. Those also gave the guest's force constants, by central differences with the host held still. Its final energies are single points at 500 eV, with the recommended or harder datasets, on a 4×4×4 mesh in the coarse mesh's density (Harris's energy), extrapolated from a smearing of 0.1 eV to none. For those each structure was given any symmetry that it had within 0.1 Å, and stretched to those datasets' lattice, which was relaxed at 800 eV. r²SCAN+rVV10, PBEsol and RPBE gave single points at those structures on the coarse mesh, stretched to each one's own lattice (for r²SCAN+rVV10 only to first order, by the pressure), and take r²SCAN's correction for the mesh and its force constants. Each relaxed its own gases and elements.", "search": "Between them the potentials found 20 forms and tried 117 paths. r²SCAN's runs on those that could matter numbered 29 for single points, 5 for relaxations and 7 for searches for saddles. Each new saddle that converged was followed down to its ends. Twenty random cases were searched again, harder and from another seed but with the same potentials. They gave no path that was over 0.02 eV (1%) lower. The guest may push out a host atom that stays near, but the crystal has no other defect. In a real film, grain boundaries are often much faster than the lattice.", "definitions": "A migration barrier is the highest saddle of the lowest path found on which the guest can travel without end in those directions, over its lowest form. Directions are on the conventional cell's three axes. The diffusivity is a lone interstitial's, from harmonic transition-state theory for each hop found, summed over the crystal's network of them. It counts only the guest's own vibrations, and leaves out the host's, tunnelling, recrossing, expansion, melting and changes of phase. The theory fails where a barrier is under a few kT, and an error of 0.1 eV is 0.75 decades at 400 °C. The activation energy and D₀ are those of the tangent to ln D against 1/kT. The permeability is the interstitials' steady flux times a film's thickness, with 1 bar of each named gas on one side and no guest on the other. It assumes a dilute solution, surfaces in equilibrium with the gases, and that no compound of the guest forms, so under a reactive gas it's only a coefficient, to be scaled down to the guest's real activity. A relaxation volume is the defect's swelling of the crystal at a fixed shape: the rise in the cell's pressure times its volume, over the bulk modulus for an even scaling of the perfect crystal. A free crystal's can differ much where the crystal is anisotropic or its atoms shift under pressure, and a small one even in sign. The strain energy is roughly what the even swelling would release, and hasn't been taken off.", "known_errors": "We found no sound measurement for this sort of guest and host, so these values are unchecked. In tests, a still finer mesh moved barriers by up to 0.04 eV (3%) in eight cases, harder datasets at 600 eV by up to 0.01 eV (1%) in six, and a self-consistent density by as much in five. The fine mesh's own correction can be 0.2 eV (about 10%), so the path that the coarse one chose may not be quite the lowest. The cell's size wasn't tested. Relaxation volumes come from the coarse mesh, and were up to 12% off for five interstitials, and probably about 20% for copper's vacancy, though one doubtful test gave 50%. A hop that seemed to lie well under the highest had only one single point, which can miss its top.", "host": {"name": "β-Ta", "structure": "σ type (the β phase)", "space_group": "P4_2/mnm (136)", "r²SCAN lattice constants, Å": [10.221, 10.221, 5.308], "r²SCAN bulk modulus, under a uniform stretch with no relaxation, GPa": 206, "supercell": "120 sites, about 14 Å or more from their images"}, "traps": "In r²SCAN, a vacancy binds this guest by 3.17 eV. Such traps lower the effective diffusivity, but not the steady permeation by interstitials.", "values": {"migration barrier along [0 0 1], eV": {"static": {"r²SCAN": 1.05, "r²SCAN+rVV10": 1.07, "PBEsol": 1.03, "RPBE": 0.97}, "with zero-point energies": {"r²SCAN": 1.03, "r²SCAN+rVV10": 1.05, "PBEsol": 1.02, "RPBE": 0.96}}, "migration barrier in all three dimensions, eV": {"static": {"r²SCAN": 1.17, "r²SCAN+rVV10": 1.19, "PBEsol": 1.12, "RPBE": 1.07}, "with zero-point energies": {"r²SCAN": 1.16, "r²SCAN+rVV10": 1.18, "PBEsol": 1.1, "RPBE": 1.05}}, "agreement": "r²SCAN, r²SCAN+rVV10, PBEsol and RPBE put the lowest static barrier from 0.97 to 1.07 eV, a spread of 10% of r²SCAN's value.", "diffusivity in the fastest direction": {"direction, in r²SCAN at 400 °C": "along [0 0 1]", "log₁₀ D, with D in m²/s": {"100 °C": {"r²SCAN": -20.4, "r²SCAN+rVV10": -20.7, "PBEsol": -20.2, "RPBE": -19.2}, "400 °C": {"r²SCAN": -14.1, "r²SCAN+rVV10": -14.3, "PBEsol": -14.0, "RPBE": -13.4}, "800 °C": {"r²SCAN": -11.2, "r²SCAN+rVV10": -11.4, "PBEsol": -11.1, "RPBE": -10.8}}, "activation energy at 400 °C, eV": {"r²SCAN": 1.04, "r²SCAN+rVV10": 1.06, "PBEsol": 1.02, "RPBE": 0.95}, "log₁₀ D₀ at 400 °C, with D₀ in m²/s": {"r²SCAN": -6.3, "r²SCAN+rVV10": -6.4, "PBEsol": -6.4, "RPBE": -6.3}}, "diffusivity in the slowest direction": {"direction, in r²SCAN at 400 °C": "within the (0 0 1) plane", "log₁₀ D, with D in m²/s": {"100 °C": {"r²SCAN": -21.5, "r²SCAN+rVV10": -21.8, "PBEsol": -20.8, "RPBE": -20.1}, "400 °C": {"r²SCAN": -14.5, "r²SCAN+rVV10": -14.6, "PBEsol": -14.1, "RPBE": -13.7}, "800 °C": {"r²SCAN": -11.3, "r²SCAN+rVV10": -11.4, "PBEsol": -11.2, "RPBE": -10.8}}, "activation energy at 400 °C, eV": {"r²SCAN": 1.16, "r²SCAN+rVV10": 1.18, "PBEsol": 1.1, "RPBE": 1.06}, "log₁₀ D₀ at 400 °C, with D₀ in m²/s": {"r²SCAN": -5.8, "r²SCAN+rVV10": -5.8, "PBEsol": -5.9, "RPBE": -5.8}}, "log₁₀ of the permeability in the fastest direction, in atoms m⁻¹ s⁻¹": {"under S₂": {"100 °C": {"r²SCAN": 18.7, "r²SCAN+rVV10": 20.9, "PBEsol": 22.0, "RPBE": 13.4}, "400 °C": {"r²SCAN": 17.8, "r²SCAN+rVV10": 19.0, "PBEsol": 19.6, "RPBE": 14.9}, "800 °C": {"r²SCAN": 17.5, "r²SCAN+rVV10": 18.2, "PBEsol": 18.7, "RPBE": 15.7}}, "under H₂S and H₂": {"100 °C": {"r²SCAN": 10.8, "r²SCAN+rVV10": 13.0, "PBEsol": 12.1, "RPBE": 6.1}, "400 °C": {"r²SCAN": 14.5, "r²SCAN+rVV10": 15.7, "PBEsol": 15.2, "RPBE": 11.9}, "800 °C": {"r²SCAN": 16.3, "r²SCAN+rVV10": 17.0, "PBEsol": 16.8, "RPBE": 14.7}}}}, "the lowest form, in r²SCAN": {"form": "The guest lies 1.65 Å from the nearest site, which is one of Ta.", "guest's nearest atoms' distances, Å": {"Ta": [2.23, 2.25, 2.53, 2.53, 2.53, 2.54, 2.54]}, "guest's Bader charge, e": -1.59, "guest's Bader volume, Å³": 15.7, "quanta of the guest's vibrations, meV": [36, 37, 70], "relaxation volume, Å³": 15.3, "strain energy of the fixed cell, eV": 0.07, "atoms around the guest (x y z from it, Å)": "Ta 1.44 -1.44 0.91; Ta -1.44 1.44 -0.95; Ta -0.46 -1.51 -1.97; Ta 1.51 0.46 -1.97; Ta -1.14 1.14 1.95; Ta -1.56 -1.86 0.74; Ta 1.86 1.56 0.74; Ta 2.22 -2.22 -1.95"}, "the highest saddle for travel along [0 0 1], in r²SCAN": {"on a hop in which": "the guest moves 1.67 Å", "form": "The guest lies 1.53 Å from the nearest site, which is one of Ta. Site with no atom of its own within 0.7 Å: Ta (1.5 Å from the guest). An atom of Ta (2.2 Å from the guest) lies off the sites, or shares one.", "guest's nearest atoms' distances, Å": {"Ta": [2.22, 2.22, 2.4, 2.52, 2.54, 2.62]}, "guest's Bader charge, e": -1.54, "guest's Bader volume, Å³": 16.0, "quanta of the guest's vibrations across the path, meV": [41, 70], "relaxation volume, Å³": 16.8, "strain energy of the fixed cell, eV": 0.08, "atoms around the guest (x y z from it, Å)": "Ta -0.97 -1.83 0.81; Ta 1.41 1.38 -1.03; Ta 0.02 1.39 1.96; Ta -0.80 -1.25 -2.03; Ta -1.58 1.81 -0.82; Ta 1.80 -1.77 -0.73; Ta 2.07 -0.66 1.91; Ta -2.65 0.62 1.92"}, "the highest saddle for travel in all three dimensions, in r²SCAN": {"on a hop in which": "the guest moves 1.84 Å", "form": "The guest lies 1.47 Å from the nearest site, which is one of Ta. Site with no atom of its own within 0.7 Å: Ta (1.5 Å from the guest). An atom of Ta (2.2 Å from the guest) lies off the sites, or shares one.", "guest's nearest atoms' distances, Å": {"Ta": [2.22, 2.35, 2.36, 2.42, 2.42, 2.81, 2.83]}, "guest's Bader charge, e": -1.56, "guest's Bader volume, Å³": 16.0, "quanta of the guest's vibrations across the path, meV": [43, 66], "relaxation volume, Å³": 17.3, "strain energy of the fixed cell, eV": 0.09, "atoms around the guest (x y z from it, Å)": "Ta 0.26 -1.07 1.93; Ta 1.19 1.08 -1.71; Ta -1.61 0.33 -1.69; Ta -0.53 1.90 1.41; Ta 0.52 -1.89 -1.42; Ta 2.24 1.19 1.20; Ta -2.55 -0.17 1.22; Ta 3.13 -1.30 -0.08; Ta -2.06 -2.74 -0.04; Ta -0.88 3.07 -1.41"}, "path": {"about": "These hops can be repeated without end, with any steps between forms that differ by under 0.35 Å, which are taken to have no barrier and aren't listed. Energies here are r²SCAN's with the quicker settings, which can be 0.1 eV or more off, over form A, which is the lowest. A form with no energy wasn't fully relaxed in DFT, and its shape may be a learned potential's.", "forms": {"A": {"energy, eV": 0.0, "form": "The guest lies 1.65 Å from the nearest site, which is one of Ta.", "guest's nearest atoms' distances, Å": {"Ta": [2.23, 2.25, 2.53, 2.53, 2.53, 2.54, 2.54]}}, "B": {"energy, eV": 0.78, "form": "The guest lies 1.67 Å from the nearest site, which is one of Ta.", "guest's nearest atoms' distances, Å": {"Ta": [2.24, 2.24, 2.36, 2.37, 2.49, 2.77, 2.79]}}, "C": {"energy, eV": 0.99, "form": "The guest lies 1.61 Å from the nearest site, which is one of Ta.", "guest's nearest atoms' distances, Å": {"Ta": [2.22, 2.23, 2.38, 2.44, 2.59, 2.66, 2.74]}}, "D": {"energy, eV": 0.23, "form": "The guest lies 1.58 Å from the nearest site, which is one of Ta.", "guest's nearest atoms' distances, Å": {"Ta": [2.22, 2.24, 2.46, 2.49, 2.57, 2.65, 2.68]}}}, "hops": [{"from": "A", "to": "A", "top, eV": null, "note": "No saddle was shown to join these forms. The path is a learned potential's or a straight one, which DFT checked only by single points."}, {"from": "A", "to": "B", "in which": "the guest moves 2.6 Å", "top, eV": 0.97}, {"from": "B", "to": "C", "in which": "the guest moves 1.12 Å", "top, eV": 1.03}, {"from": "C", "to": "D", "in which": "the guest moves 1.67 Å", "top, eV": 1.02}, {"from": "D", "to": "D", "top, eV": null, "note": "No saddle was shown to join these forms. The path is a learned potential's or a straight one, which DFT checked only by single points."}, {"from": "D", "to": "C", "in which": "the guest moves 1.67 Å", "top, eV": 1.02}, {"from": "C", "to": "B", "in which": "the guest moves 1.12 Å", "top, eV": 1.03}, {"from": "B", "to": "A", "in which": "the guest moves 2.6 Å", "top, eV": 0.97}]}, "run_times": ["a perfect crystal, relaxed in r²SCAN in VASP, 3 runs (1 to 30 atoms): 60 to 4,807 s each on 32 vCPUs (AMD EPYC).", "a perfect crystal, relaxed in PBEsol in VASP, 2 runs (1 to 30 atoms): 65 to 2,966 s each on 32 vCPUs (AMD EPYC, Intel Xeon).", "a perfect crystal, relaxed in RPBE in VASP, 2 runs (1 to 30 atoms): 53 to 4,966 s each on 32 vCPUs (AMD EPYC, Intel Xeon).", "a perfect crystal, relaxed in r²SCAN+rVV10 in VASP, 2 runs (1 to 30 atoms): 73 to 3,848 s each on 32 vCPUs (AMD EPYC).", "a reference gas, relaxed in r²SCAN in VASP, with its vibrations, 3 runs (2 to 3 atoms): 197 to 384 s each on 16 vCPUs (AMD EPYC).", "a reference gas, relaxed in PBEsol in VASP, with its vibrations, 3 runs (2 to 3 atoms): 159 to 232 s each on 16 vCPUs (AMD EPYC).", "a reference gas, relaxed in RPBE in VASP, with its vibrations, 3 runs (2 to 3 atoms): 90 to 222 s each on 16 vCPUs (AMD EPYC, Intel Xeon).", "a reference gas, relaxed in r²SCAN+rVV10 in VASP, with its vibrations, 3 runs (2 to 3 atoms): 550 to 1,131 s each on 16 vCPUs (AMD EPYC, Intel Xeon).", "single points in r²SCAN and r²SCAN+rVV10 in VASP, with Bader charges by critic2, and r²SCAN's levels on the fine mesh, 6 runs (120 to 121 atoms): 7,511 to 16,465 s each on 32 vCPUs (AMD EPYC, Intel Xeon).", "a PBEsol single point in VASP, on the coarse mesh, 6 runs (120 to 121 atoms): 1,195 to 1,603 s each on 16 vCPUs (AMD EPYC, Intel Xeon).", "a RPBE single point in VASP, on the coarse mesh, 6 runs (120 to 121 atoms): 1,374 to 1,968 s each on 16 vCPUs (AMD EPYC, Intel Xeon).", "a search for forms and paths with the learned potential PET-OMat-S 1.0, which only proposes structures (121 atoms): 826 s on 8 vCPUs (AMD EPYC).", "a search for forms and paths with the learned potential PET-MAD-S 1.6, which only proposes structures (121 atoms): 869 s on 8 vCPUs (Intel Xeon).", "the choice of the next runs, with any further paths from the learned potential PET-OMat-S 1.0, 6 runs: 2 to 3 s each on 4 vCPUs (AMD EPYC, Intel Xeon).", "a r²SCAN single point in VASP, to screen a proposed structure, 29 runs (121 atoms): 937 to 2,875 s each on 16 vCPUs (AMD EPYC, Intel Xeon).", "a r²SCAN relaxation in VASP, with the guest's force constants, 5 runs (121 atoms): 4,822 to 19,195 s each on 32 vCPUs (AMD EPYC, Intel Xeon).", "a r²SCAN search for a saddle in VASP, with the guest's force constants and a descent to its ends, 6 runs (121 atoms): 5,039 to 28,497 s each on 32 vCPUs (AMD EPYC, Intel Xeon).", "a r²SCAN search for a saddle in VASP, from an elastic band, with the guest's force constants and a descent to its ends (121 atoms): 11,516 s on 32 vCPUs (AMD EPYC).", "PBEsol single points in VASP, with and without spin, 2 runs (121 atoms): 3,383 to 4,110 s each on 16 vCPUs (AMD EPYC, Intel Xeon)."]}